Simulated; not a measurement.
{"material": "P6₃/mmc CuS(0001) on C222₁ Y₃TaO₇(110)", "family": "metals on semiconductors and insulators", "design": {"substrate": "Y3TaO7", "film": "CuS", "fit": 1}, "method": "One abrupt interface between two stoichiometric slabs in vacuum, at 0 K, with the film strained to the substrate. Indices are on the axes of each space group's standard setting. Each crystal was relaxed beforehand in r²SCAN+rVV10 in VASP. The learned potential PET-MAD ranked its faces and endings, and with D3 chose the arrangement, and but for magnetic metals and some other magnets set the film's thinning and inner displacements and each slab's far face, which DFT holds as they are. r²SCAN+rVV10 in our DFT code (PAW, 480 eV, dipole correction) relaxed up to 6 Å on each side of the interface, and the same atoms of each slab alone, for up to three pairs of endings. The values are those of the pair whose joined cell has the lowest energy in that DFT, once their unlike far faces are allowed for. The joined cells have the same atoms, and what one far face costs more than another is taken from single points of the same method, on slabs as wide as one repeat of the ending, which have those far faces, as the potential relaxed them, under the same top. A pair whose interface has other shares of the elements can't be compared in that way. It is placed by its work of separation less the cost of its two cuts, which is the potential's with the bare slabs' gain in DFT taken off, against a pair that differs from it in nothing else, and where two do, against the one that puts it further forward. Band edges are those of the unstrained bulk crystals in HSE06, plus any spin–orbit shift, lined up by the atoms' potentials in each slab's middle, and followed to the interface along any field there. The spin–orbit shifts of Y₃TaO₇ are from r²SCAN in VASP.", "check_against_measurements": {"summary": "The barriers were compared with published measurements on 249 pairs, whatever face was measured and with a pair's two barriers related by its measured gap, and were 0.45 eV off for electrons and 0.53 for holes (root mean square), with the largest misses on wide gaps. Their differences between two substrates under one metal beat predicting none, though for electrons only narrowly without the gaps of over 5 eV, but those between two metals on one substrate didn't: they were 0.44 eV off against 0.38, though 70% of those measured at 0.2 eV or more had the right sign. The works were compared with those of 62 pairs, mostly from liquid drops on ceramics or glass and then raised by 28% (the median by which the solid metals' calculated surface energies exceed their liquids' measured surface tensions), and were 0.76 J/m² too high on average, most of all on nitrides, SiC and diamond, and their differences were worse than predicting none (1.04 against 0.54 J/m²). The dipole is unchecked. Where two metals' barriers were calculated to differ by 0.65 eV or more, the measured difference was typically a third of that, so a ranking of metals is the calculation's, and may not hold in real contacts. The 25 electron barriers that were calculated at 0.6 eV or less, with 1.5 eV or more for holes, were 0.5 eV too low on average. About a fifth of the library was added after this comparison: most of its magnets, ordered alloys and semimetals, every crystal of over 24 atoms, and those with Pr, Nd or a noble gas. Eleven electron barriers with those metals, seven of them Cr's, were then 0.77 eV off, or 0.43 without Cr on BN, which was 2.2 eV too low. Three more were stopped unfinished.", "properties": {"electron barrier": {"bar": "missed, with an error in a change of substrate of 0.63 eV, against a bar of 0.40 and 1.31 for predicting no change", "least_change_taken_as_resolved": "0.65 eV"}, "hole barrier": {"bar": "missed, with an error in a change of substrate of 0.80 eV, against a bar of 0.40 and 1.71 for predicting no change", "least_change_taken_as_resolved": "0.8 eV"}}, "failed": {"a barrier's change between two metals on one substrate": "an error of 0.44 eV, against a bar of 0.40 and 0.38 for predicting no change", "work of separation": "an error in a change of 1.04 J/m², against a bar of 0.45 and 0.54 for predicting no change"}}, "known_limit": "Against measurements of liquid metals on crystals with a gap, this method's works of separation did worse than predicting no change. They are those of ideal, clean faces, and can be many times the measured ones, above all on diamond, SiC and nitrides.", "warnings": ["Nothing tests how far the two crystals would react in time, or whether this interface could be grown. Other faces, endings or oxygen contents can give very different values."], "caution": "Some of these results are doubtful; see the notes after them.", "substrate": {"formula": "Y3TaO7", "space_group": "C222_1", "lattice_lengths_A": [7.451, 10.467, 7.424], "face": "(110)", "cells_in_the_ending": 1, "outer_planes_before_relaxing": "O₃, Y₂ at 0.9 Å, Y₂ at 1.2 Å, O₃ at 1.9 Å (the cut goes through a plane of O₄, and leaves it partly filled, with O₃)", "on_the_relaxed_bare_face": "each element's outermost atom lies at a depth of 0.0 Å for O, 0.7 Å for Y and 4.0 Å for Ta", "hse06_gap_eV": 5.07, "r2scan_rvv10_gap_without_spin_orbit_coupling_eV": 4.06, "spin_orbit_coupling_included": true, "bare_ionisation_energy_eV": 7.09, "bare_electron_affinity_eV": 2.03}, "film": {"formula": "CuS", "space_group": "P6_3/mmc", "lattice_lengths_A": [3.755, 3.755, 16.253], "face": "(0001)", "cells_in_the_ending": 1, "outer_planes_before_relaxing": "CuS, Cu at 2.3 Å", "on_the_relaxed_bare_face": "each element's outermost atom lies at a depth of 0.0 Å for Cu and 0.0 Å for S", "note": "The lattice lengths are the unstrained crystal's, and the bare levels the strained film's.", "bare_work_function_eV": 5.49}, "fit": "4 cells of CuS(0001) on 1 of Y₃TaO₇(110), with [1-100] along [1-10], in 47.7 Å² and 114 atoms; the film is strained by −1.1% and −1.2% in the plane and +0.6% along its normal", "values": {"electron_barrier_eV": 2.08, "hole_barrier_eV": 2.99, "work_of_separation_J_per_m2": 1.03, "shortest_distance_across_A": 2.01, "interface_dipole_eV": 1.39}, "standard_errors": {}, "definitions": {"electron_barrier_eV": "The substrate's conduction edge less the Fermi level.", "hole_barrier_eV": "The Fermi level less the substrate's valence edge.", "work_of_separation_J_per_m2": "The energy to part the interface into two relaxed slabs, with the film still strained.", "shortest_distance_across_A": "The shortest distance between an atom of the substrate and one of the film.", "interface_dipole_eV": "How far joining raises the film's levels against the substrate's, from where a common vacuum level puts them."}, "search": ["the learned potential PET-MAD, with D3's dispersion, relaxed 64 placings of 4 pairs of endings, and has a work of separation of 1.17 J/m² for this one", "Y₃TaO₇ ends, before relaxing and in one cell of its face, in O₃, Y₂ at 0.9 Å, Y₂ at 1.2 Å, O₃ at 1.9 Å (the cut goes through a plane of O₄, and leaves it partly filled, with O₃)", "CuS ends, before relaxing and in one cell of its face, in CuS, Cu at 2.3 Å"], "other_endings": null, "bonding": "shortest distance across 2.01 Å (Cu–O, the film's atom first); contacts within 1.17 times their covalent radii and 0.7 Å of both atoms' shortest: Cu–O 6.3 per nm² at 2.01–2.05 Å, S–Y 8.4 per nm² at 2.96–3.43 Å, Cu–Y 2.1 per nm² at 3.55 Å", "structure": {"cell_A": [[6.424, 0.0, 0.0], [0.0, 7.424, 0.0], [0.0, 0.0, 48.0]], "symbols": "O O O O Ta Y Y Ta O O O O O O O Y Y Y Y O O O O O O O Ta Y Y Ta O O O O O O O Y Y Y Y O O O O O O O Ta Y Y Ta O O O O O O O Y Y Y Y O O O Cu S S Cu Cu S Cu S S Cu Cu S Cu S S Cu Cu S Cu S S Cu Cu S Cu S S Cu Cu S Cu S S Cu Cu S Cu S S Cu Cu S Cu S S Cu Cu S", "substrate_atoms": 66, "positions_from_the_learned_potential_A": [[3.73, 2.91, 7.21], [6.21, 7.15, 8.37], [3.83, 5.58, 8.48], [6.27, 4.0, 8.38], [4.36, 3.65, 8.68], [0.97, 1.96, 8.82], [1.39, 5.59, 8.82], [4.41, 7.37, 9.0], [2.57, 0.38, 8.65], [5.03, 1.82, 9.35], [2.39, 3.6, 9.43], [4.41, 7.16, 10.85], [4.54, 3.87, 10.88], [1.07, 1.75, 10.94], [1.11, 5.65, 11.0], [5.36, 1.85, 11.67], [2.41, 3.73, 11.67], [2.11, 7.42, 12.12], [5.49, 5.47, 12.08], [3.31, 1.87, 12.69], [3.4, 5.57, 12.75], [6.32, 0.19, 12.95], [6.19, 3.4, 13.05], [1.99, 7.24, 14.45], [5.91, 5.57, 14.53], [1.94, 4.02, 14.6], [0.06, 3.71, 14.93], [3.05, 1.91, 14.94], [3.49, 5.62, 14.94], [0.05, 0.0, 14.95], [4.6, 0.31, 15.28], [0.63, 1.86, 15.35], [4.55, 3.52, 15.43], [0.35, 7.12, 16.83], [0.22, 3.9, 16.93], [3.14, 1.86, 17.13], [3.22, 5.57, 17.19], [1.03, 1.8, 17.76], [4.43, 3.71, 17.82], [4.21, 0.0, 18.13], [1.19, 5.51, 18.19], [5.42, 1.86, 18.76], [5.5, 5.57, 18.82], [2.0, 0.19, 19.02], [1.87, 3.4, 19.12], [4.09, 7.22, 20.52], [1.6, 5.57, 20.6], [4.08, 3.95, 20.56], [2.22, 3.71, 21.0], [5.15, 1.92, 21.02], [5.58, 5.57, 21.0], [2.16, 7.42, 21.0], [0.25, 0.26, 21.5], [2.72, 1.84, 21.4], [0.3, 3.49, 21.47], [2.5, 7.11, 22.86], [2.46, 3.87, 23.02], [5.13, 2.11, 23.2], [5.22, 5.39, 23.17], [3.15, 1.64, 23.89], [0.23, 3.71, 23.79], [6.32, 7.41, 23.95], [3.25, 5.61, 24.28], [1.08, 1.77, 24.55], [1.06, 5.64, 24.67], [4.31, 0.03, 24.81], [3.23, 1.83, 40.79], [5.37, 1.83, 40.56], [5.37, 1.84, 38.37], [4.3, 3.7, 37.66], [3.21, 1.85, 35.36], [4.28, 3.71, 35.35], [4.28, 3.7, 33.03], [5.35, 1.85, 32.31], [5.35, 1.84, 30.22], [3.21, 1.85, 29.46], [4.28, 3.68, 26.99], [3.16, 1.84, 27.21], [3.23, 5.55, 40.79], [5.37, 5.54, 40.56], [5.37, 5.56, 38.37], [4.3, 7.41, 37.66], [3.21, 5.57, 35.36], [4.28, 7.42, 35.35], [4.28, 7.42, 33.03], [5.35, 5.56, 32.31], [5.36, 5.55, 30.22], [3.21, 5.54, 29.49], [4.3, 7.42, 26.82], [3.19, 5.54, 27.23], [0.02, 3.69, 40.79], [2.16, 3.69, 40.56], [2.16, 3.7, 38.37], [1.09, 5.56, 37.66], [6.42, 3.71, 35.36], [1.07, 5.57, 35.35], [1.07, 5.56, 33.03], [2.14, 3.7, 32.31], [2.12, 3.69, 30.21], [6.41, 3.69, 29.44], [1.02, 5.58, 26.66], [0.01, 3.67, 27.18], [0.02, 7.4, 40.79], [2.16, 7.4, 40.56], [2.16, 7.41, 38.37], [1.09, 1.84, 37.66], [6.42, 7.42, 35.36], [1.07, 1.85, 35.35], [1.07, 1.85, 33.03], [2.14, 7.42, 32.31], [2.15, 7.41, 30.22], [0.01, 7.41, 29.54], [1.03, 1.79, 26.59], [0.01, 7.42, 27.34]], "relaxed_positions_A": [[3.73, 2.91, 7.21], [6.21, 7.15, 8.37], [3.83, 5.58, 8.48], [6.27, 4.0, 8.38], [4.36, 3.65, 8.68], [0.97, 1.96, 8.82], [1.39, 5.59, 8.82], [4.41, 7.37, 9.0], [2.57, 0.38, 8.65], [5.03, 1.82, 9.35], [2.39, 3.6, 9.43], [4.41, 7.16, 10.85], [4.54, 3.87, 10.88], [1.07, 1.75, 10.94], [1.11, 5.65, 11.0], [5.36, 1.85, 11.67], [2.41, 3.73, 11.67], [2.11, 7.42, 12.12], [5.49, 5.47, 12.08], [3.31, 1.87, 12.69], [3.4, 5.57, 12.75], [6.32, 0.19, 12.95], [6.19, 3.4, 13.05], [1.99, 7.24, 14.45], [5.91, 5.57, 14.53], [1.94, 4.02, 14.6], [0.06, 3.71, 14.93], [3.05, 1.91, 14.94], [3.49, 5.62, 14.94], [0.05, 0.0, 14.95], [4.6, 0.31, 15.28], [0.63, 1.86, 15.35], [4.55, 3.52, 15.43], [0.35, 7.12, 16.83], [0.22, 3.9, 16.93], [3.14, 1.86, 17.13], [3.22, 5.57, 17.19], [1.03, 1.8, 17.76], [4.43, 3.71, 17.82], [4.21, 0.0, 18.13], [1.19, 5.51, 18.19], [5.42, 1.86, 18.76], [5.5, 5.57, 18.82], [2.0, 0.19, 19.02], [1.87, 3.4, 19.12], [4.09, 7.22, 20.52], [1.6, 5.56, 20.61], [4.08, 3.96, 20.55], [2.22, 3.71, 21.0], [5.14, 1.92, 21.01], [5.58, 5.57, 21.0], [2.16, 7.42, 21.0], [0.25, 0.26, 21.49], [2.72, 1.84, 21.39], [0.29, 3.49, 21.46], [2.5, 7.1, 22.86], [2.46, 3.87, 23.01], [5.13, 2.1, 23.2], [5.22, 5.4, 23.17], [3.15, 1.63, 23.88], [0.23, 3.71, 23.78], [6.31, 7.41, 23.94], [3.25, 5.6, 24.29], [1.08, 1.77, 24.54], [1.06, 5.64, 24.67], [4.31, 0.03, 24.81], [3.24, 1.83, 40.82], [5.38, 1.83, 40.59], [5.38, 1.84, 38.4], [4.31, 3.7, 37.69], [3.22, 1.85, 35.38], [4.29, 3.71, 35.38], [4.29, 3.7, 33.05], [5.36, 1.85, 32.34], [5.34, 1.85, 30.24], [3.2, 1.86, 29.5], [4.27, 3.69, 27.1], [3.14, 1.86, 27.23], [3.24, 5.54, 40.82], [5.38, 5.54, 40.59], [5.38, 5.56, 38.4], [4.31, 7.41, 37.69], [3.22, 5.56, 35.38], [4.29, 7.42, 35.38], [4.29, 7.42, 33.05], [5.36, 5.56, 32.34], [5.36, 5.56, 30.24], [3.21, 5.55, 29.54], [4.28, 7.44, 26.86], [3.18, 5.56, 27.26], [0.03, 3.69, 40.82], [2.17, 3.69, 40.59], [2.17, 3.7, 38.4], [1.1, 5.55, 37.69], [6.43, 3.71, 35.38], [1.08, 5.56, 35.38], [1.08, 5.56, 33.05], [2.15, 3.7, 32.34], [2.13, 3.7, 30.24], [6.41, 3.7, 29.48], [1.02, 5.6, 26.68], [-0.0, 3.69, 27.2], [0.03, 7.4, 40.82], [2.17, 7.4, 40.59], [2.17, 7.41, 38.4], [1.1, 1.84, 37.69], [6.43, 7.42, 35.38], [1.08, 1.85, 35.38], [1.08, 1.85, 33.05], [2.15, 7.41, 32.34], [2.15, 7.42, 30.24], [-0.0, 7.42, 29.57], [1.01, 1.8, 26.59], [-0.01, 7.43, 27.36]], "largest_force_eV_per_A": 0.067}, "notes_on_the_results": {"warnings": ["Y₃TaO₇'s bare levels, and so the dipole, are those of its partly filled plane, and may be far from a real surface's. So may the line-up, where the crystals hardly bond.", "The pairs of endings don't all have the same shares of the elements at their interfaces. Between those that differ, the true order depends on the elements' chemical potentials, which the ranking leaves out.", "The comparison with measurements ranked the pairs of endings by their works of separation less the learned potential's costs of cutting their faces, and wasn't repeated with this ranking."], "why_null": "Values of other_endings that aren't known to be sound are left out."}, "run_times": ["structure search with the learned potential PET-MAD and D3 (114 atoms): 319 s on 16 vCPUs (Intel Xeon).", "r²SCAN+rVV10 potentials and edges of a bulk crystal in our DFT code (22 atoms): 15 s on 16 vCPUs (AMD EPYC).", "HSE06 band edges of a bulk crystal in our DFT code (22 atoms): 13 s on 60 vCPUs (AMD EPYC).", "r²SCAN+rVV10 relaxation of a slab in our DFT code, 7 runs (48 to 114 atoms): 24 to 530 s each on 16 vCPUs (AMD EPYC, Intel Xeon).", "r²SCAN+rVV10 single point of a slab in our DFT code, 7 runs (48 to 114 atoms): 57 to 523 s each on 16 vCPUs (Intel Xeon).", "r²SCAN+rVV10 single points of two or three slabs that differ in their far faces, for the ranking, in our DFT code (12 to 24 atoms): 78 s on 16 vCPUs (Intel Xeon).", "HSE06 band edges of Y₃TaO₇, at listed points and over the zone, in our DFT code (22 atoms): 29 s on 16 vCPUs (Intel Xeon)."]}